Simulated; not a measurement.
{"material": "Cmce P(010) on R-3m CuInO₂(01-12)", "family": "junctions of semiconductors and insulators", "design": {"substrate": "CuInO2", "film": "P", "fit": 1}, "method": "One abrupt interface between two stoichiometric slabs in vacuum, at 0 K, with the film strained to the substrate. Indices are on the axes of each space group's standard setting. Each crystal was relaxed beforehand in r²SCAN+rVV10 in VASP. The learned potential PET-MAD ranked its faces and endings, and with D3 chose the arrangement, and but for magnetic metals and some other magnets set the film's thinning and inner displacements and each slab's far face, which DFT holds as they are. r²SCAN+rVV10 in our DFT code (PAW, 480 eV, dipole correction) relaxed up to 6 Å on each side of the interface, and the same atoms of each slab alone, for up to three pairs of endings. The values are those of the pair with the highest work of separation less the cost of its two cuts, which is the potential's less what the bare slabs gain in DFT. Band edges are those of the unstrained bulk crystals in HSE06, plus any spin–orbit shift from r²SCAN in VASP, lined up by the atoms' potentials in each slab's middle, and followed to the interface along any field there.", "check_against_measurements": {"summary": "The valence offsets were compared with published measurements on 103 pairs, whatever face was measured, and the conduction offsets on 40, many of them derived from measured gaps. They were 0.91 and 0.93 eV off (root mean square). Half of the valence offsets were within 0.38 eV, but 19 missed by over 1 eV, and the worst by 3.9 eV. Sorted afterwards, those with a face that is said to be made neutral by a partly filled plane, or with a warning of a field, did no better than predicting no change, and those with a gap of over 6 eV were about 1.2 eV off. The work and the dipole are unchecked. About a fifth of the library was added after this comparison: most of its magnets, ordered alloys and semimetals, every crystal of over 24 atoms, and those with Pr, Nd or a noble gas.", "properties": {"valence offset": {"bar": "missed, with a mean error in a change of 0.92 eV, against a bar of 0.35 and 1.76 for predicting no change", "least_change_taken_as_resolved": "0.95 eV"}, "conduction offset": {"bar": "missed, with a mean error in a change of 0.70 eV, against a bar of 0.35 and 1.42 for predicting no change", "least_change_taken_as_resolved": "0.95 eV"}}}, "known_limit": "Our DFT code often warns that a k-mesh, which is shifted off Γ, lacks the crystal's symmetry. For 107 bulk crystals with that warning, the HSE06 gaps were within 0.1 eV of VASP's. Its effect on the slabs is untested.", "warnings": ["Nothing tests how far the two crystals would react in time, or whether this interface could be grown. Other faces, endings or oxygen contents can give very different values."], "caution": "Some of these results are doubtful; see the notes after them.", "substrate": {"formula": "CuInO2", "space_group": "R-3m", "lattice_lengths_A": [3.299, 3.299, 17.358], "face": "(01-12)", "cells_in_the_ending": 1, "outer_planes_before_relaxing": "O, CuIn at 0.6 Å, O at 1.1 Å, O at 2.7 Å", "on_the_relaxed_bare_face": "each element's outermost atom lies at a depth of 0.0 Å for O, 0.6 Å for Cu and 0.6 Å for In", "hse06_gap_eV": 1.69, "r2scan_rvv10_gap_without_spin_orbit_coupling_eV": 0.66, "spin_orbit_coupling_included": true, "bare_ionisation_energy_eV": 5.67, "bare_electron_affinity_eV": 3.98}, "film": {"formula": "P", "space_group": "Cmce", "lattice_lengths_A": [3.287, 10.659, 4.484], "face": "(010)", "cells_in_the_ending": 1, "outer_planes_before_relaxing": "P₂, P₂ at 2.1 Å", "note": "The lattice lengths are the unstrained crystal's, and the bare levels the strained film's.", "hse06_gap_eV": 0.39, "r2scan_rvv10_gap_without_spin_orbit_coupling_eV": 0.01, "spin_orbit_coupling_included": false, "bare_ionisation_energy_eV": 4.71, "bare_electron_affinity_eV": 4.32}, "fit": "4 cells of P(010) on 3 of CuInO₂(01-12), with [100] along [2-1-10], in 60.3 Å² and 188 atoms; the film is strained by +1.9% and +0.4% in the plane and +0.0% along its normal", "values": {"valence_offset_eV": 0.83, "conduction_offset_eV": -0.46, "work_of_separation_J_per_m2": 0.49, "shortest_distance_across_A": 2.77, "interface_dipole_eV": -0.13, "alignment": "straddling (type I), with the lower conduction edge in P and the higher valence edge in P"}, "standard_errors": {}, "definitions": {"valence_offset_eV": "The film's valence edge less the substrate's.", "conduction_offset_eV": "The film's conduction edge less the substrate's.", "work_of_separation_J_per_m2": "The energy to part the interface into two relaxed slabs, with the film still strained.", "shortest_distance_across_A": "The shortest distance between an atom of the substrate and one of the film.", "interface_dipole_eV": "How far joining raises the film's levels against the substrate's, from where a common vacuum level puts them."}, "search": ["the learned potential PET-MAD, with D3's dispersion, relaxed 32 placings, and has a work of separation of 0.52 J/m² for this one", "CuInO₂ ends, before relaxing and in one cell of its face, in O, CuIn at 0.6 Å, O at 1.1 Å, O at 2.7 Å", "P ends, before relaxing and in one cell of its face, in P₂, P₂ at 2.1 Å"], "other_endings": [], "bonding": "shortest distance across 2.77 Å (P–O, the film's atom first); contacts within 1.17 times their covalent radii and 0.7 Å of both atoms' shortest: none", "structure": {"cell_A": [[3.299, 0.0, 0.0], [0.0, 18.274, 0.0], [0.0, 0.0, 64.0]], "symbols": "O Cu In O O Cu In O O Cu In O O Cu In O O Cu In O O Cu In O O Cu In O O Cu In O O Cu In O O Cu In O O Cu In O O Cu In O O Cu In O O Cu In O O Cu In O O Cu In O O Cu In O O Cu In O O Cu In O O Cu In O O Cu In O O Cu In O O Cu In O O Cu In O O Cu In O O Cu In O O Cu In O P P P P P P P P P P P P P P P P P P P P P P P P P P P P P P P P P P P P P P P P P P P P P P P P P P P P P P P P P P P P P P P P P P P P P P P P P P P P P P P P", "substrate_atoms": 108, "positions_from_the_learned_potential_A": [[3.3, 0.64, 7.73], [0.0, 5.0, 8.33], [1.65, 1.77, 8.33], [0.0, 3.21, 8.76], [1.65, 1.6, 10.48], [1.65, 5.95, 11.05], [3.3, 2.92, 10.95], [1.65, 4.2, 11.54], [3.3, 2.47, 13.09], [3.3, 0.73, 13.67], [1.65, 3.78, 13.67], [3.3, 5.08, 14.24], [1.65, 3.36, 15.81], [1.65, 1.62, 16.38], [3.3, 4.67, 16.38], [1.65, 5.98, 16.95], [3.3, 4.26, 18.52], [3.3, 2.52, 19.09], [1.65, 5.56, 19.09], [3.3, 0.78, 19.67], [1.65, 5.15, 21.23], [1.65, 3.41, 21.81], [3.3, 0.37, 21.81], [1.65, 1.67, 22.38], [3.3, 6.04, 23.95], [3.3, 4.3, 24.52], [1.65, 1.26, 24.52], [0.0, 2.57, 25.09], [1.65, 0.83, 26.65], [1.65, 5.18, 27.2], [0.0, 2.14, 27.23], [1.66, 3.44, 27.74], [0.01, 1.79, 29.4], [3.3, 0.03, 29.86], [1.67, 3.15, 29.91], [0.02, 4.37, 30.27], [3.3, 6.73, 7.73], [0.0, 11.1, 8.33], [1.65, 7.86, 8.33], [0.0, 9.3, 8.76], [1.65, 7.69, 10.48], [1.65, 12.05, 11.05], [3.3, 9.02, 10.95], [1.65, 10.3, 11.54], [3.3, 8.56, 13.09], [3.3, 6.82, 13.67], [1.65, 9.87, 13.67], [3.3, 11.17, 14.24], [1.65, 9.46, 15.81], [1.65, 7.72, 16.38], [3.3, 10.76, 16.38], [1.65, 12.07, 16.95], [3.3, 10.35, 18.52], [3.3, 8.61, 19.09], [1.65, 11.65, 19.09], [3.3, 6.87, 19.67], [1.65, 11.24, 21.23], [1.65, 9.5, 21.81], [3.3, 6.46, 21.81], [1.65, 7.76, 22.38], [3.3, 12.14, 23.95], [3.3, 10.4, 24.52], [1.65, 7.35, 24.52], [0.0, 8.66, 25.09], [1.65, 6.92, 26.65], [1.65, 11.27, 27.19], [3.3, 8.23, 27.23], [1.65, 9.53, 27.73], [3.3, 7.88, 29.38], [0.01, 6.1, 29.76], [1.65, 9.25, 29.9], [3.29, 10.46, 30.32], [3.3, 12.82, 7.73], [0.0, 17.19, 8.33], [1.65, 13.95, 8.33], [0.0, 15.39, 8.76], [1.65, 13.78, 10.48], [1.65, 18.14, 11.05], [3.3, 15.11, 10.95], [1.65, 16.39, 11.54], [3.3, 14.65, 13.09], [3.3, 12.91, 13.67], [1.65, 15.96, 13.67], [3.3, 17.27, 14.24], [1.65, 15.55, 15.81], [1.65, 13.81, 16.38], [3.3, 16.85, 16.38], [1.65, 18.16, 16.95], [3.3, 16.44, 18.52], [3.3, 14.7, 19.09], [1.65, 17.75, 19.09], [3.3, 12.96, 19.67], [1.65, 17.33, 21.23], [1.65, 15.59, 21.81], [3.3, 12.55, 21.81], [1.65, 13.85, 22.38], [3.3, 18.23, 23.95], [3.3, 16.49, 24.52], [1.65, 13.44, 24.52], [0.0, 14.75, 25.09], [1.64, 13.01, 26.65], [1.65, 17.35, 27.16], [3.29, 14.31, 27.24], [1.64, 15.62, 27.73], [3.29, 13.98, 29.42], [3.29, 12.2, 29.83], [1.64, 15.37, 29.9], [3.29, 16.56, 30.32], [0.16, 10.77, 56.27], [1.81, 12.22, 56.26], [0.16, 9.94, 54.19], [1.81, 8.48, 54.18], [1.82, 10.73, 50.98], [0.17, 12.2, 50.97], [1.82, 9.91, 48.88], [0.17, 8.45, 48.87], [0.17, 10.73, 45.65], [1.82, 12.2, 45.64], [0.17, 9.91, 43.55], [1.82, 8.45, 43.54], [1.82, 10.73, 40.32], [0.17, 12.2, 40.31], [1.82, 9.91, 38.22], [0.17, 8.45, 38.21], [0.18, 10.91, 35.25], [1.83, 12.38, 35.15], [0.18, 10.29, 33.12], [1.82, 8.83, 32.9], [0.16, 6.2, 56.27], [1.81, 7.66, 56.26], [0.16, 5.37, 54.19], [1.81, 3.91, 54.18], [1.82, 6.16, 50.98], [0.17, 7.63, 50.97], [1.82, 5.35, 48.88], [0.17, 3.88, 48.87], [0.17, 6.16, 45.65], [1.82, 7.63, 45.64], [0.17, 5.35, 43.55], [1.82, 3.88, 43.54], [1.82, 6.16, 40.32], [0.17, 7.63, 40.31], [1.82, 5.35, 38.22], [0.17, 3.88, 38.21], [0.16, 6.3, 34.87], [1.81, 7.76, 34.89], [0.14, 5.53, 32.78], [1.79, 4.04, 32.83], [0.16, 1.63, 56.27], [1.81, 3.09, 56.26], [0.16, 0.8, 54.19], [1.81, 17.62, 54.18], [1.82, 1.59, 50.98], [0.17, 3.06, 50.97], [1.82, 0.78, 48.88], [0.17, 17.58, 48.87], [0.17, 1.59, 45.65], [1.82, 3.06, 45.64], [0.17, 0.78, 43.55], [1.82, 17.58, 43.54], [1.82, 1.59, 40.32], [0.17, 3.06, 40.31], [1.82, 0.78, 38.22], [0.17, 17.58, 38.21], [0.14, 1.72, 34.87], [1.79, 3.19, 34.9], [0.15, 0.87, 32.78], [1.79, 17.67, 32.85], [0.16, 15.34, 56.27], [1.81, 16.79, 56.26], [0.16, 14.51, 54.19], [1.81, 13.05, 54.18], [1.82, 15.3, 50.98], [0.17, 16.77, 50.97], [1.82, 14.48, 48.88], [0.17, 13.02, 48.87], [0.17, 15.3, 45.65], [1.82, 16.77, 45.64], [0.17, 14.48, 43.55], [1.82, 13.02, 43.54], [1.82, 15.3, 40.32], [0.17, 16.77, 40.31], [1.82, 14.48, 38.22], [0.17, 13.02, 38.21], [0.16, 15.45, 34.99], [1.81, 16.92, 34.96], [0.18, 14.53, 32.95], [1.83, 13.05, 32.99]], "relaxed_positions_A": [[3.3, 0.64, 7.73], [0.0, 5.0, 8.33], [1.65, 1.77, 8.33], [0.0, 3.21, 8.76], [1.65, 1.6, 10.48], [1.65, 5.95, 11.05], [3.3, 2.92, 10.95], [1.65, 4.2, 11.54], [3.3, 2.47, 13.09], [3.3, 0.73, 13.67], [1.65, 3.78, 13.67], [3.3, 5.08, 14.24], [1.65, 3.36, 15.81], [1.65, 1.62, 16.38], [3.3, 4.67, 16.38], [1.65, 5.98, 16.95], [3.3, 4.26, 18.52], [3.3, 2.52, 19.09], [1.65, 5.56, 19.09], [3.3, 0.78, 19.67], [1.65, 5.15, 21.23], [1.65, 3.41, 21.81], [3.3, 0.37, 21.81], [1.65, 1.67, 22.38], [3.3, 6.04, 23.95], [3.3, 4.3, 24.52], [1.65, 1.26, 24.52], [0.0, 2.57, 25.09], [1.65, 0.84, 26.66], [1.65, 5.18, 27.16], [0.01, 2.14, 27.23], [1.66, 3.44, 27.72], [0.01, 1.82, 29.42], [3.3, 0.05, 29.87], [1.66, 3.21, 29.87], [0.02, 4.4, 30.31], [3.3, 6.73, 7.73], [0.0, 11.1, 8.33], [1.65, 7.86, 8.33], [0.0, 9.3, 8.76], [1.65, 7.69, 10.48], [1.65, 12.05, 11.05], [3.3, 9.02, 10.95], [1.65, 10.3, 11.54], [3.3, 8.56, 13.09], [3.3, 6.82, 13.67], [1.65, 9.87, 13.67], [3.3, 11.17, 14.24], [1.65, 9.46, 15.81], [1.65, 7.72, 16.38], [3.3, 10.76, 16.38], [1.65, 12.07, 16.95], [3.3, 10.35, 18.52], [3.3, 8.61, 19.09], [1.65, 11.65, 19.09], [3.3, 6.87, 19.67], [1.65, 11.24, 21.23], [1.65, 9.5, 21.81], [3.3, 6.46, 21.81], [1.65, 7.76, 22.38], [3.3, 12.14, 23.95], [3.3, 10.4, 24.52], [1.65, 7.35, 24.52], [0.0, 8.66, 25.09], [1.65, 6.93, 26.65], [1.65, 11.27, 27.16], [3.3, 8.23, 27.23], [1.65, 9.54, 27.72], [3.31, 7.91, 29.4], [0.02, 6.14, 29.81], [1.66, 9.29, 29.88], [3.3, 10.48, 30.37], [3.3, 12.82, 7.73], [0.0, 17.19, 8.33], [1.65, 13.95, 8.33], [0.0, 15.39, 8.76], [1.65, 13.78, 10.48], [1.65, 18.14, 11.05], [3.3, 15.11, 10.95], [1.65, 16.39, 11.54], [3.3, 14.65, 13.09], [3.3, 12.91, 13.67], [1.65, 15.96, 13.67], [3.3, 17.27, 14.24], [1.65, 15.55, 15.81], [1.65, 13.81, 16.38], [3.3, 16.85, 16.38], [1.65, 18.16, 16.95], [3.3, 16.44, 18.52], [3.3, 14.7, 19.09], [1.65, 17.75, 19.09], [3.3, 12.96, 19.67], [1.65, 17.33, 21.23], [1.65, 15.59, 21.81], [3.3, 12.55, 21.81], [1.65, 13.85, 22.38], [3.3, 18.23, 23.95], [3.3, 16.49, 24.52], [1.65, 13.44, 24.52], [0.0, 14.75, 25.09], [1.65, 13.02, 26.66], [1.65, 17.36, 27.16], [3.3, 14.31, 27.24], [1.65, 15.63, 27.73], [3.29, 14.01, 29.44], [3.3, 12.23, 29.91], [1.65, 15.41, 29.88], [3.3, 16.59, 30.37], [0.14, 10.79, 56.36], [1.79, 12.25, 56.35], [0.14, 9.96, 54.28], [1.79, 8.5, 54.28], [1.8, 10.75, 51.07], [0.15, 12.22, 51.06], [1.8, 9.94, 48.98], [0.15, 8.47, 48.97], [0.15, 10.75, 45.74], [1.8, 12.22, 45.73], [0.15, 9.94, 43.64], [1.8, 8.47, 43.64], [1.8, 10.75, 40.41], [0.15, 12.22, 40.4], [1.8, 9.94, 38.31], [0.15, 8.47, 38.31], [0.15, 10.89, 35.29], [1.8, 12.38, 35.18], [0.14, 10.28, 33.13], [1.79, 8.82, 32.93], [0.14, 6.22, 56.36], [1.79, 7.68, 56.35], [0.14, 5.39, 54.28], [1.79, 3.93, 54.28], [1.8, 6.19, 51.07], [0.15, 7.65, 51.06], [1.8, 5.37, 48.98], [0.15, 3.9, 48.97], [0.15, 6.19, 45.74], [1.8, 7.65, 45.73], [0.15, 5.37, 43.64], [1.8, 3.9, 43.64], [1.8, 6.19, 40.41], [0.15, 7.65, 40.4], [1.8, 5.37, 38.31], [0.15, 3.9, 38.31], [0.14, 6.33, 34.98], [1.79, 7.8, 34.96], [0.13, 5.54, 32.86], [1.77, 4.05, 32.89], [0.14, 1.65, 56.36], [1.79, 3.11, 56.35], [0.14, 0.83, 54.28], [1.79, 17.64, 54.28], [1.8, 1.62, 51.07], [0.15, 3.08, 51.06], [1.8, 0.8, 48.98], [0.15, 17.61, 48.97], [0.15, 1.62, 45.74], [1.8, 3.08, 45.73], [0.15, 0.8, 43.64], [1.8, 17.61, 43.64], [1.8, 1.62, 40.41], [0.15, 3.08, 40.4], [1.8, 0.8, 38.31], [0.15, 17.61, 38.31], [0.13, 1.74, 34.97], [1.78, 3.22, 34.98], [0.13, 0.89, 32.87], [1.78, 17.68, 32.89], [0.14, 15.36, 56.36], [1.79, 16.81, 56.35], [0.14, 14.53, 54.28], [1.79, 13.07, 54.28], [1.8, 15.32, 51.07], [0.15, 16.79, 51.06], [1.8, 14.51, 48.98], [0.15, 13.04, 48.97], [0.15, 15.32, 45.74], [1.8, 16.79, 45.73], [0.15, 14.51, 43.64], [1.8, 13.04, 43.64], [1.8, 15.32, 40.41], [0.15, 16.79, 40.4], [1.8, 14.51, 38.31], [0.15, 13.04, 38.31], [0.15, 15.44, 35.03], [1.8, 16.92, 35.01], [0.16, 14.51, 32.97], [1.81, 13.03, 33.0]], "largest_force_eV_per_A": 0.058}, "notes_on_the_results": {"warnings": ["r²SCAN all but closes P's gap, so its edges are less sure."]}, "run_times": ["structure search with the learned potential PET-MAD and D3 (188 atoms): 277 s on 16 vCPUs (Intel Xeon).", "r²SCAN+rVV10 potentials and edges of a bulk crystal in our DFT code, 2 runs (4 atoms): 5 to 6 s each on 16 vCPUs (AMD EPYC).", "HSE06 band edges of a bulk crystal in our DFT code, 2 runs (4 atoms): 7 to 9 s each on 16 vCPUs (AMD EPYC).", "r²SCAN+rVV10 relaxation of a slab in our DFT code, 3 runs (80 to 188 atoms): 76 to 1,196 s each on 16 vCPUs (AMD EPYC, Intel Xeon).", "r²SCAN+rVV10 single point of a slab in our DFT code, 3 runs (80 to 188 atoms): 59 to 314 s each on 16 vCPUs (AMD EPYC, Intel Xeon)."]}